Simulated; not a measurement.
{"material": "P6/mmm TaB₂(10-12) on P4₃2₁2 ZnP₂(001)", "family": "metals on semiconductors and insulators", "design": {"substrate": "ZnP2", "film": "TaB2", "fit": 1}, "method": "One abrupt interface between two stoichiometric slabs in vacuum, at 0 K, with the film strained to the substrate. Indices are on the axes of each space group's standard setting. Each crystal was relaxed beforehand in r²SCAN+rVV10 in VASP. The learned potential PET-MAD ranked its faces and endings, and with D3 chose the arrangement, and but for magnetic metals and some other magnets set the film's thinning and inner displacements and each slab's far face, which DFT holds as they are. r²SCAN+rVV10 in our DFT code (PAW, 480 eV, dipole correction) relaxed up to 6 Å on each side of the interface, and the same atoms of each slab alone, for up to three pairs of endings. The values are those of the pair with the highest work of separation less the cost of its two cuts, which is the potential's less what the bare slabs gain in DFT. Band edges are those of the unstrained bulk crystals in HSE06, plus any spin–orbit shift from r²SCAN in VASP, lined up by the atoms' potentials in each slab's middle, and followed to the interface along any field there.", "check_against_measurements": {"summary": "The barriers were compared with published measurements on 249 pairs, whatever face was measured and with a pair's two barriers related by its measured gap, and were 0.45 eV off for electrons and 0.53 for holes (root mean square), with the largest misses on wide gaps. Their differences between two substrates under one metal beat predicting none, though for electrons only narrowly without the gaps of over 5 eV, but those between two metals on one substrate didn't: they were 0.44 eV off against 0.38, though 70% of those measured at 0.2 eV or more had the right sign. The works were compared with those of 62 pairs, mostly from liquid drops on ceramics or glass and then raised by 28% (the median by which the solid metals' calculated surface energies exceed their liquids' measured surface tensions), and were 0.76 J/m² too high on average, most of all on nitrides, SiC and diamond, and their differences were worse than predicting none (1.04 against 0.54 J/m²). The dipole is unchecked. Where two metals' barriers were calculated to differ by 0.65 eV or more, the measured difference was typically a third of that, so a ranking of metals is the calculation's, and may not hold in real contacts. The 25 electron barriers that were calculated at 0.6 eV or less, with 1.5 eV or more for holes, were 0.5 eV too low on average. About a fifth of the library was added after this comparison: most of its magnets, ordered alloys and semimetals, every crystal of over 24 atoms, and those with Pr, Nd or a noble gas. Eleven electron barriers with those metals, seven of them Cr's, were then 0.77 eV off, or 0.43 without Cr on BN, which was 2.2 eV too low. Three more were stopped unfinished.", "properties": {"electron barrier": {"bar": "missed, with an error in a change of substrate of 0.63 eV, against a bar of 0.40 and 1.31 for predicting no change", "least_change_taken_as_resolved": "0.65 eV"}, "hole barrier": {"bar": "missed, with an error in a change of substrate of 0.80 eV, against a bar of 0.40 and 1.71 for predicting no change", "least_change_taken_as_resolved": "0.8 eV"}}, "failed": {"a barrier's change between two metals on one substrate": "an error of 0.44 eV, against a bar of 0.40 and 0.38 for predicting no change", "work of separation": "an error in a change of 1.04 J/m², against a bar of 0.45 and 0.54 for predicting no change"}}, "known_limit": "Against measurements of liquid metals on crystals with a gap, this method's works of separation did worse than predicting no change. They are those of ideal, clean faces, and can be many times the measured ones, above all on diamond, SiC and nitrides.", "warnings": ["Nothing tests how far the two crystals would react in time, or whether this interface could be grown. Other faces, endings or oxygen contents can give very different values."], "caution": "Some of these results are doubtful; see the notes after them.", "substrate": {"formula": "ZnP2", "space_group": "P4_32_12", "lattice_lengths_A": [5.037, 5.037, 18.366], "face": "(001)", "cells_in_the_ending": 1, "outer_planes_before_relaxing": "ZnP, P₂ at 1.4 Å, ZnP at 2.7 Å", "on_the_relaxed_bare_face": "each element's outermost atom lies at a depth of 0.0 Å for P and 0.4 Å for Zn", "hse06_gap_eV": 2.12, "r2scan_rvv10_gap_without_spin_orbit_coupling_eV": 1.59, "spin_orbit_coupling_included": true, "bare_ionisation_energy_eV": 5.4, "bare_electron_affinity_eV": 3.27}, "film": {"formula": "TaB2", "space_group": "P6/mmm", "lattice_lengths_A": [3.082, 3.082, 3.31], "face": "(10-12)", "cells_in_the_ending": 1, "outer_planes_before_relaxing": "Ta, B at 0.5 Å, B at 0.9 Å, Ta at 1.4 Å", "on_the_relaxed_bare_face": "each element's outermost atom lies at a depth of 0.0 Å for Ta and 0.1 Å for B", "note": "The lattice lengths are the unstrained crystal's, and the bare levels the strained film's.", "bare_work_function_eV": 4.12}, "fit": "5 cells of TaB₂(10-12) on 4 of ZnP₂(001), with [4-2-2-3] along [110], in 101.5 Å² and 216 atoms; the film is strained by +3.4% and +1.4% in the plane and −0.9% along its normal", "values": {"electron_barrier_eV": 0.76, "hole_barrier_eV": 1.37, "work_of_separation_J_per_m2": 2.08, "shortest_distance_across_A": 1.98, "interface_dipole_eV": 0.09}, "standard_errors": {}, "definitions": {"electron_barrier_eV": "The substrate's conduction edge less the Fermi level.", "hole_barrier_eV": "The Fermi level less the substrate's valence edge.", "work_of_separation_J_per_m2": "The energy to part the interface into two relaxed slabs, with the film still strained.", "shortest_distance_across_A": "The shortest distance between an atom of the substrate and one of the film.", "interface_dipole_eV": "How far joining raises the film's levels against the substrate's, from where a common vacuum level puts them."}, "search": ["the learned potential PET-MAD, with D3's dispersion, relaxed 64 placings of 2 pairs of endings, and has a work of separation of 2.29 J/m² for this one", "ZnP₂ ends, before relaxing and in one cell of its face, in ZnP, P₂ at 1.4 Å, ZnP at 2.7 Å", "TaB₂ ends, before relaxing and in one cell of its face, in Ta, B at 0.5 Å, B at 0.9 Å, Ta at 1.4 Å"], "other_endings": ["in the same DFT with TaB₂ ending in B, B at 0.5 Å, Ta at 0.9 Å, B at 1.4 Å, which ranks 0.74 J/m² behind: electron barrier 0.80 eV, hole barrier 1.32 eV, dipole +0.91 eV and work of separation 1.38 J/m², with a bare work function of 4.98 eV for TaB₂ and B–P nearest across (its joined cell's furthest atom, of Zn, moved 0.46 Å)"], "bonding": "shortest distance across 1.98 Å (B–P, the film's atom first); contacts within 1.17 times their covalent radii and 0.7 Å of both atoms' shortest: B–P 1.0 per nm² at 1.98 Å, B–Zn 3.0 per nm² at 2.26–2.31 Å, Ta–P 13.8 per nm² at 2.47–3.13 Å, Ta–Zn 8.9 per nm² at 2.59–2.84 Å", "structure": {"cell_A": [[5.037, 5.037, 0.0], [-10.073, 10.073, 0.0], [0.0, 0.0, 43.2]], "symbols": "Zn P P P P Zn Zn P P P P Zn Zn P P P P Zn Zn P P P P Zn Zn P P P P Zn Zn P P P P Zn Zn P P P P Zn Zn P P P P Zn Zn P P P P Zn Zn P P P P Zn Zn P P P P Zn Zn P P P P Zn Zn P P P P Zn Zn P P P P Zn Zn P P P P Zn Zn P P P P Zn B B Ta B B Ta B B Ta B B Ta B B Ta B B Ta B B Ta B B Ta B B Ta B B Ta B B Ta B B Ta B B Ta B B Ta B B Ta B B Ta B B Ta B B Ta B B Ta B B Ta B B Ta B B Ta B B Ta B B Ta B B Ta B B Ta B B Ta B B Ta B B Ta B B Ta B B Ta B B Ta B B Ta B B Ta B B Ta B B Ta B B Ta B B Ta B B Ta B B Ta", "substrate_atoms": 96, "positions_from_the_learned_potential_A": [[-3.0, 9.44, 7.99], [-1.41, 6.05, 7.58], [-2.4, 7.43, 8.93], [-5.0, 5.07, 8.98], [-4.07, 6.63, 10.17], [-0.7, 8.3, 10.32], [-3.29, 5.72, 12.17], [-1.61, 9.07, 12.33], [-0.04, 9.98, 13.52], [-2.48, 7.46, 13.56], [-0.91, 6.56, 14.75], [-4.26, 8.24, 14.9], [-1.84, 5.81, 16.76], [-3.52, 9.16, 16.92], [-2.61, 7.6, 18.11], [-0.1, 10.03, 18.15], [-0.95, 8.42, 19.29], [-4.3, 6.77, 19.48], [-1.77, 9.58, 21.06], [-3.19, 5.99, 21.4], [-5.13, 5.68, 22.21], [-2.31, 7.85, 22.55], [-4.21, 8.38, 23.4], [-0.92, 6.45, 24.02], [-8.04, 9.44, 7.99], [-1.41, 11.08, 7.58], [-2.4, 12.47, 8.93], [-5.0, 10.11, 8.98], [-4.07, 11.66, 10.17], [-5.73, 8.3, 10.32], [-3.29, 10.75, 12.17], [-6.64, 9.07, 12.33], [-5.08, 9.98, 13.52], [-2.48, 12.5, 13.56], [-5.95, 6.56, 14.75], [-4.26, 13.27, 14.9], [-1.84, 10.85, 16.76], [-8.55, 9.16, 16.92], [-2.61, 12.63, 18.11], [-5.13, 10.03, 18.15], [-6.02, 8.46, 19.35], [-4.42, 11.87, 19.39], [-6.88, 9.5, 21.25], [-3.47, 11.17, 21.33], [-4.99, 10.2, 22.54], [-7.6, 7.69, 22.56], [-4.15, 13.53, 23.77], [-1.75, 11.43, 24.28], [2.03, 4.4, 7.99], [-6.44, 11.08, 7.58], [-7.44, 12.47, 8.93], [0.03, 0.04, 8.98], [0.97, 1.59, 10.17], [-5.73, 13.34, 10.32], [-8.33, 10.75, 12.17], [3.43, 4.04, 12.33], [-5.08, 15.01, 13.52], [-7.51, 12.5, 13.56], [-5.95, 11.59, 14.75], [0.77, 3.2, 14.9], [-6.87, 10.85, 16.76], [1.52, 4.12, 16.92], [2.42, 2.56, 18.11], [4.94, 5.0, 18.15], [-6.06, 13.52, 19.38], [0.65, 1.76, 19.47], [3.29, 4.26, 21.51], [-8.68, 11.04, 21.54], [-0.13, 0.2, 22.97], [2.34, 2.4, 22.86], [0.78, 3.27, 24.09], [-5.79, 11.92, 23.99], [-3.0, 4.4, 7.99], [3.63, 6.05, 7.58], [2.63, 7.43, 8.93], [0.03, 5.07, 8.98], [0.97, 6.63, 10.17], [-0.7, 3.27, 10.32], [1.74, 5.72, 12.17], [-1.61, 4.04, 12.33], [-0.04, 4.94, 13.52], [2.56, 7.46, 13.56], [-0.91, 1.52, 14.75], [0.77, 8.24, 14.9], [3.2, 5.81, 16.76], [-3.52, 4.12, 16.92], [2.42, 7.6, 18.11], [-0.1, 5.0, 18.15], [-1.02, 3.42, 19.36], [0.76, 6.72, 19.58], [-1.8, 4.03, 21.53], [1.64, 5.93, 21.67], [0.05, 4.86, 22.68], [2.46, 7.46, 23.13], [-0.05, 9.67, 24.1], [-2.8, 4.91, 24.27], [-0.29, 3.71, 35.62], [0.97, 2.45, 35.37], [1.69, 4.62, 34.82], [2.48, 6.98, 34.6], [3.75, 5.76, 34.15], [-0.53, 2.97, 33.46], [0.24, 5.31, 33.05], [1.5, 4.03, 32.59], [2.26, 6.32, 32.16], [1.0, 2.55, 31.67], [-7.81, 11.38, 31.21], [0.01, 4.61, 30.77], [0.78, 6.9, 30.31], [2.05, 5.67, 29.85], [0.79, 1.93, 29.34], [1.56, 4.22, 28.89], [2.82, 2.98, 28.43], [0.59, 6.29, 28.01], [-0.68, 2.5, 27.44], [2.63, 7.29, 27.01], [1.34, 3.56, 26.54], [2.1, 5.75, 26.01], [3.39, 4.58, 25.73], [-0.92, 1.67, 25.08], [-3.31, 4.72, 35.62], [-2.05, 3.46, 35.37], [-1.33, 5.62, 34.82], [-0.54, 7.99, 34.6], [0.73, 6.76, 34.15], [-3.56, 3.98, 33.46], [-2.78, 6.31, 33.05], [-1.52, 5.04, 32.59], [-0.76, 7.33, 32.16], [-2.02, 3.56, 31.67], [-0.75, 2.31, 31.21], [-3.01, 5.61, 30.77], [-2.25, 7.91, 30.31], [-0.97, 6.67, 29.84], [-2.21, 2.93, 29.34], [-1.45, 5.21, 28.91], [-0.18, 3.97, 28.43], [-2.45, 7.27, 28.01], [1.34, 8.54, 27.5], [-0.44, 8.31, 27.07], [-1.65, 4.57, 26.65], [-0.91, 6.82, 26.18], [0.36, 5.62, 25.79], [1.11, 7.78, 25.31], [-1.29, 10.76, 35.62], [-0.04, 9.5, 35.37], [-4.35, 6.63, 34.82], [-3.56, 8.99, 34.6], [-2.29, 7.77, 34.15], [-1.54, 10.02, 33.46], [-5.8, 7.32, 33.05], [-4.55, 6.05, 32.59], [-3.78, 8.33, 32.16], [-0.0, 9.6, 31.67], [1.26, 8.36, 31.21], [-6.03, 6.62, 30.77], [-5.27, 8.92, 30.31], [-4.0, 7.68, 29.85], [-0.21, 8.97, 29.35], [-4.49, 6.22, 28.9], [-3.22, 4.98, 28.43], [-5.5, 8.29, 28.03], [-1.71, 9.55, 27.5], [-3.47, 9.29, 27.09], [-4.72, 5.53, 26.59], [-3.99, 7.74, 26.14], [-2.68, 6.59, 25.73], [-2.02, 8.76, 25.29], [-4.31, 11.77, 35.62], [-3.06, 10.51, 35.37], [-7.37, 7.64, 34.82], [-6.59, 10.0, 34.6], [-5.32, 8.78, 34.15], [-4.56, 11.03, 33.46], [-3.79, 13.36, 33.05], [-2.53, 12.09, 32.59], [-6.81, 9.34, 32.16], [-3.03, 10.61, 31.67], [-1.76, 9.36, 31.21], [-4.02, 12.66, 30.77], [-8.29, 9.93, 30.3], [-7.03, 8.7, 29.85], [-3.24, 9.98, 29.37], [-2.48, 12.27, 28.93], [-1.2, 11.02, 28.45], [-8.51, 9.29, 27.99], [-4.72, 10.56, 27.52], [-6.49, 10.32, 27.06], [-2.7, 11.61, 26.72], [-6.96, 8.84, 26.06], [-5.74, 7.61, 25.82], [-4.91, 9.75, 25.32], [-7.34, 12.78, 35.62], [-6.08, 11.52, 35.37], [-5.36, 13.68, 34.82], [0.47, 0.93, 34.6], [-8.34, 9.78, 34.15], [-7.58, 12.04, 33.46], [3.27, 4.3, 33.05], [-5.55, 13.1, 32.59], [0.25, 0.28, 32.16], [-6.05, 11.61, 31.67], [-4.78, 10.37, 31.21], [3.03, 3.6, 30.77], [3.8, 5.9, 30.31], [-5.01, 14.74, 29.84], [-6.26, 10.99, 29.36], [-5.5, 13.28, 28.91], [-4.24, 12.04, 28.46], [3.6, 5.27, 28.0], [-7.75, 11.58, 27.49], [0.58, 1.26, 27.02], [-5.74, 12.62, 26.66], [-4.98, 14.87, 26.12], [-3.67, 13.68, 25.64], [-7.98, 10.87, 25.3]], "relaxed_positions_A": [[-3.0, 9.44, 7.99], [-1.41, 6.05, 7.58], [-2.4, 7.43, 8.93], [-5.0, 5.07, 8.98], [-4.07, 6.63, 10.17], [-0.7, 8.3, 10.32], [-3.29, 5.72, 12.17], [-1.61, 9.07, 12.33], [-0.04, 9.98, 13.52], [-2.48, 7.46, 13.56], [-0.91, 6.56, 14.75], [-4.26, 8.24, 14.9], [-1.84, 5.81, 16.76], [-3.52, 9.16, 16.92], [-2.61, 7.6, 18.11], [-0.1, 10.03, 18.15], [-0.96, 8.44, 19.31], [-4.31, 6.77, 19.48], [-1.7, 9.6, 21.13], [-3.16, 5.99, 21.39], [-5.09, 5.76, 22.27], [-2.31, 7.83, 22.53], [-4.22, 8.39, 23.39], [-0.9, 6.54, 23.97], [-8.04, 9.44, 7.99], [-1.41, 11.08, 7.58], [-2.4, 12.47, 8.93], [-5.0, 10.11, 8.98], [-4.07, 11.66, 10.17], [-5.73, 8.3, 10.32], [-3.29, 10.75, 12.17], [-6.64, 9.07, 12.33], [-5.08, 9.98, 13.52], [-2.48, 12.5, 13.56], [-5.95, 6.56, 14.75], [-4.26, 13.27, 14.9], [-1.84, 10.85, 16.76], [-8.55, 9.16, 16.92], [-2.61, 12.63, 18.11], [-5.13, 10.03, 18.15], [-6.03, 8.47, 19.36], [-4.42, 11.88, 19.39], [-6.88, 9.51, 21.29], [-3.44, 11.17, 21.32], [-4.98, 10.22, 22.53], [-7.6, 7.68, 22.6], [-4.2, 13.5, 23.78], [-1.87, 11.37, 24.34], [2.03, 4.4, 7.99], [-6.44, 11.08, 7.58], [-7.44, 12.47, 8.93], [0.03, 0.04, 8.98], [0.97, 1.59, 10.17], [-5.73, 13.34, 10.32], [-8.33, 10.75, 12.17], [3.43, 4.04, 12.33], [-5.08, 15.01, 13.52], [-7.51, 12.5, 13.56], [-5.95, 11.59, 14.75], [0.77, 3.2, 14.9], [-6.87, 10.85, 16.76], [1.52, 4.12, 16.92], [2.42, 2.56, 18.11], [4.94, 5.0, 18.15], [-6.07, 13.53, 19.38], [0.66, 1.76, 19.49], [3.26, 4.28, 21.5], [-8.69, 11.05, 21.57], [-0.15, 0.2, 22.98], [2.32, 2.45, 22.87], [0.76, 3.28, 24.12], [-5.84, 11.87, 24.03], [-3.0, 4.4, 7.99], [3.63, 6.05, 7.58], [2.63, 7.43, 8.93], [0.03, 5.07, 8.98], [0.97, 6.63, 10.17], [-0.7, 3.27, 10.32], [1.74, 5.72, 12.17], [-1.61, 4.04, 12.33], [-0.04, 4.94, 13.52], [2.56, 7.46, 13.56], [-0.91, 1.52, 14.75], [0.77, 8.24, 14.9], [3.2, 5.81, 16.76], [-3.52, 4.12, 16.92], [2.42, 7.6, 18.11], [-0.1, 5.0, 18.15], [-1.02, 3.42, 19.36], [0.75, 6.73, 19.57], [-1.82, 4.01, 21.51], [1.59, 5.93, 21.68], [0.01, 4.87, 22.69], [2.43, 7.44, 23.14], [-0.03, 9.76, 24.2], [-2.71, 4.86, 24.33], [-0.27, 3.74, 35.68], [0.99, 2.47, 35.43], [1.71, 4.64, 34.87], [2.5, 7.0, 34.66], [3.77, 5.78, 34.21], [-0.52, 2.99, 33.52], [0.26, 5.33, 33.11], [1.51, 4.06, 32.65], [2.28, 6.34, 32.22], [1.02, 2.57, 31.72], [-7.79, 11.4, 31.27], [0.03, 4.63, 30.82], [0.8, 6.92, 30.36], [2.06, 5.68, 29.91], [0.8, 1.95, 29.4], [1.57, 4.22, 28.95], [2.83, 2.98, 28.48], [0.59, 6.28, 28.1], [-0.67, 2.49, 27.49], [2.62, 7.29, 27.07], [1.33, 3.55, 26.6], [2.1, 5.75, 26.06], [3.38, 4.57, 25.8], [-0.93, 1.67, 25.15], [-3.29, 4.74, 35.68], [-2.03, 3.48, 35.43], [-1.31, 5.64, 34.87], [-0.53, 8.01, 34.66], [0.75, 6.78, 34.21], [-3.54, 4.0, 33.52], [-2.76, 6.33, 33.11], [-1.51, 5.06, 32.65], [-0.74, 7.35, 32.22], [-2.0, 3.58, 31.72], [-0.74, 2.33, 31.27], [-3.0, 5.63, 30.82], [-2.23, 7.93, 30.36], [-0.97, 6.68, 29.92], [-2.21, 2.94, 29.4], [-1.44, 5.22, 28.96], [-0.17, 3.97, 28.48], [-2.44, 7.26, 28.08], [1.35, 8.53, 27.54], [-0.44, 8.3, 27.14], [-1.63, 4.57, 26.73], [-0.91, 6.81, 26.21], [0.36, 5.61, 25.84], [1.1, 7.76, 25.35], [-1.28, 10.79, 35.68], [-0.02, 9.53, 35.43], [-4.33, 6.65, 34.87], [-3.55, 9.01, 34.66], [-2.28, 7.79, 34.21], [-1.52, 10.04, 33.52], [-5.78, 7.34, 33.11], [-4.53, 6.07, 32.65], [-3.77, 8.36, 32.22], [0.01, 9.62, 31.72], [1.28, 8.38, 31.27], [-6.02, 6.64, 30.82], [-5.25, 8.93, 30.37], [-3.98, 7.7, 29.91], [-0.22, 8.98, 29.43], [-4.48, 6.22, 28.98], [-3.22, 4.99, 28.48], [-5.5, 8.29, 28.1], [-1.7, 9.55, 27.56], [-3.46, 9.29, 27.13], [-4.73, 5.53, 26.66], [-3.98, 7.74, 26.19], [-2.66, 6.59, 25.79], [-1.98, 8.75, 25.37], [-4.3, 11.79, 35.68], [-3.04, 10.53, 35.43], [-7.36, 7.66, 34.87], [-6.57, 10.02, 34.66], [-5.3, 8.8, 34.21], [-4.55, 11.05, 33.52], [-3.77, 13.39, 33.11], [-2.51, 12.11, 32.65], [-6.79, 9.36, 32.22], [-3.01, 10.63, 31.72], [-1.74, 9.39, 31.27], [-4.0, 12.68, 30.82], [-8.28, 9.95, 30.35], [-7.02, 8.7, 29.93], [-3.23, 9.99, 29.43], [-2.47, 12.28, 28.98], [-1.2, 11.02, 28.5], [-8.51, 9.3, 28.1], [-4.73, 10.55, 27.55], [-6.51, 10.32, 27.12], [-2.71, 11.62, 26.79], [-6.98, 8.83, 26.1], [-5.74, 7.62, 25.87], [-4.92, 9.71, 25.36], [-7.32, 12.8, 35.68], [-6.06, 11.54, 35.43], [-5.34, 13.7, 34.87], [0.48, 0.96, 34.66], [-8.32, 9.81, 34.21], [-7.57, 12.06, 33.52], [3.28, 4.32, 33.11], [-5.54, 13.12, 32.65], [0.26, 0.3, 32.22], [-6.03, 11.64, 31.72], [-4.77, 10.39, 31.27], [3.05, 3.62, 30.82], [3.81, 5.92, 30.35], [-5.0, 14.75, 29.91], [-6.26, 11.0, 29.43], [-5.49, 13.29, 28.97], [-4.24, 12.05, 28.52], [3.6, 5.28, 28.05], [-7.75, 11.57, 27.56], [0.59, 1.25, 27.08], [-5.74, 12.6, 26.72], [-4.98, 14.86, 26.16], [-3.69, 13.68, 25.68], [-7.98, 10.82, 25.38]], "largest_force_eV_per_A": 0.049}, "notes_on_the_results": {"warnings": ["The joined cell has rearranged, moving an atom of Zn in ZnP₂ by 3.6 Å, and another search could end elsewhere."]}, "run_times": ["structure search with the learned potential PET-MAD and D3 (216 atoms): 726 s on 16 vCPUs (AMD EPYC).", "r²SCAN+rVV10 potentials and edges of a bulk crystal in our DFT code (24 atoms): 7 s on 16 vCPUs (AMD EPYC).", "HSE06 band edges of a bulk crystal in our DFT code (24 atoms): 18 s on 60 vCPUs (AMD EPYC).", "r²SCAN+rVV10 relaxation of a slab in our DFT code, 5 runs (96 to 216 atoms): 93 to 466 s each on 16 vCPUs (AMD EPYC, Intel Xeon).", "r²SCAN+rVV10 single point of a slab in our DFT code, 5 runs (96 to 216 atoms): 82 to 326 s each on 16 vCPUs (AMD EPYC, Intel Xeon)."]}